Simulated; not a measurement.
{"formula": "Y3Pd2Zn3", "space_group": "P-62m", "property": "plasma frequency and Fermi velocity", "method": {"name": "r²SCAN", "program": "The DFT code and BoltzTraP2 26.3.1", "known_error": "In our tests on 28 metals, its plasma frequencies missed the measured ones by 13% in the median and were mostly too high, most of all in the magnets Fe and FeSn, at 1.7 and 2.6 times the measured."}, "notes": ["BoltzTraP2 interpolated the bands from 108 irreducible k-points. The sums over the Fermi surface are at 300 K, without spin–orbit coupling. The plasma frequency is Drude's, unscreened. All electrons are taken to have one mean free path λ, which isn't calculated. Correlations that make electrons heavier are left out."], "values": {"plasma_frequency_eV": 3.61, "rms_fermi_velocity_1e5_m_per_s": 4.51, "resistivity_times_mean_free_path_1e-16_ohm_m2": 19.0, "lowest_plasma_frequency_eV": 2.84, "highest_plasma_frequency_eV": 4.79, "resistivity_times_mean_free_path_along_best_axis_1e-16_ohm_m2": 10.4, "resistivity_times_mean_free_path_along_worst_axis_1e-16_ohm_m2": 32.1}, "structure": {"cell": {"a": 7.139, "c": 3.796}, "sites": [["Y", "3f", 0.3982, 0, 0], ["Pd", "2d", "1/3", "2/3", 0.5], ["Zn", "3g", 0.77, 0, 0.5]], "relaxed_in": "r²SCAN", "starting_structure": "a guess, made by putting other elements into a known structure and scaling its cell"}, "ground_state": {"method": "r²SCAN", "program": "dft", "energy_above_hull_meV_per_atom": 86, "magnetic_order": "none"}, "notes_on_the_results": {"notes": ["The plasma frequency is 2.84 eV in the ab plane and 4.79 along c, with a root mean square of 3.61. On their own k-mesh, these sums have 0.51 states per eV and atom at the Fermi level.", "The resistivity times λ is 32.1 × 10⁻¹⁶ Ω m² in the ab plane and 10.4 along c, with a harmonic mean of 19.0."]}, "run_times": {"this_property": ["r²SCAN single point with band energies, 2 runs (8 atoms, 396 k-points): 21 s (bands at 56 k-points) and 26 s (bands at 108 k-points) on 4 vCPUs (AMD EPYC).", "r²SCAN single point with band energies (8 atoms, 396 k-points, bands at 320 k-points): 15 s on 16 vCPUs (AMD EPYC).", "BoltzTraP2, band interpolation and Boltzmann transport, 2 runs (8 atoms, 7 bands): 11 s (56 irreducible k-points) and 11 s (108 irreducible k-points) on 4 vCPUs (AMD EPYC).", "Together these used 8.6 vCPU-minutes."]}}